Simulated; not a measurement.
{"formula": "La2PdSi3", "space_group": "Imm2", "property": "plasma frequency and Fermi velocity", "method": {"name": "r²SCAN", "program": "The DFT code and BoltzTraP2 26.3.1", "known_error": "In our tests on 28 metals, its plasma frequencies missed the measured ones by 13% in the median and were mostly too high, most of all in the magnets Fe and FeSn, at 1.7 and 2.6 times the measured."}, "notes": ["BoltzTraP2 interpolated the bands from 278 irreducible k-points. The sums over the Fermi surface are at 300 K, without spin–orbit coupling. The plasma frequency is Drude's, unscreened. All electrons are taken to have one mean free path λ, which isn't calculated. Correlations that make electrons heavier are left out."], "values": {"plasma_frequency_eV": 3.03, "rms_fermi_velocity_1e5_m_per_s": 4.46, "resistivity_times_mean_free_path_1e-16_ohm_m2": 26.3, "lowest_plasma_frequency_eV": 2.83, "highest_plasma_frequency_eV": 3.19, "resistivity_times_mean_free_path_along_best_axis_1e-16_ohm_m2": 24.4, "resistivity_times_mean_free_path_along_worst_axis_1e-16_ohm_m2": 30.2}, "structure": {"cell": {"a": 4.166, "b": 4.355, "c": 14.478}, "sites": [["La", "2a", 0, 0, 0], ["La", "2b", 0, 0.5, 0.2532], ["Pd", "2a", 0, 0, 0.5849], ["Si", "2a", 0, 0, 0.4181], ["Si", "2b", 0, 0.5, 0.6675], ["Si", "2b", 0, 0.5, 0.8313]], "relaxed_in": "r²SCAN", "starting_structure": "a guess, made by putting other elements into another crystal's structure, and relaxing or resizing it with learned potentials"}, "ground_state": {"method": "r²SCAN", "program": "dft", "energy_above_hull_meV_per_atom": 46, "magnetic_order": "none"}, "notes_on_the_results": {"notes": ["The plasma frequency is 3.19 eV along a, 3.07 along b and 2.83 along c, with a root mean square of 3.03. On their own k-mesh, these sums have 0.39 states per eV and atom at the Fermi level.", "The resistivity times λ is 24.4 × 10⁻¹⁶ Ω m² along b, 25.0 along a and 30.2 along c, with a harmonic mean of 26.3.", "The remaining notes are on the crystal's structure and ground state.", "The crystal lies 46 meV per atom above another structure of this formula, one built by analogy with a form of Tb₂PdSi₃, in space group P6/mmm."]}, "run_times": {"this_property": ["r²SCAN single point with band energies (6 atoms, 336 k-points, bands at 110 k-points): 22 s on 4 vCPUs (AMD EPYC).", "r²SCAN single point with band energies, 2 runs (6 atoms, 336 k-points): 8 s (bands at 278 k-points) and 14 s (bands at 320 k-points) on 16 vCPUs (AMD EPYC).", "BoltzTraP2, band interpolation and Boltzmann transport, 2 runs (6 atoms, 3 bands): 4 s (110 irreducible k-points) and 4 s (278 irreducible k-points) on 4 vCPUs (AMD EPYC).", "Together these used 7.9 vCPU-minutes."]}}